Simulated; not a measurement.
{"formula": "TlAs4F13", "space_group": "I-4", "property": "orbital make-up of the electronic states", "method": {"name": "r²SCAN, with Löwdin's projections of the states", "program": "our DFT code", "known_error": "In our tests on 61 crystals, our DFT code and VASP agreed within 0.05 eV on a centre and 1 point on a share nine times in ten, but another choice of orbitals often changes a share by 10 to 60% of itself, and typically moves a centre by 0.1 eV, or by 0.3 for an early metal's d and 0.7 for a metal's p."}, "notes": ["Our DFT code projects the states on free atoms' orbitals, made orthogonal by Löwdin's method, and our own script averages over energy, so counts and shares are approximate.", "A shell's centre is the mean energy of the middle 80% of its filled states, over all its element's atoms, and its marks are the means around their 10% and 90% points. Its count includes its share of the bonds, so a formally empty shell has one too.", "What a shell has below the lowest energy that is counted, as in the 2s bands of N, O and F, is left out, so its count can be short.", "Energies are from the valence-band top, and states are counted down to −12 eV, or −17 for Tl 6s and As 4s. A shell may have gaps between its marks, so its centre is a mean and needn't be a level. Weight in a distant band can pull a mark far out, and the centre too.", "The shares of the highest filled and the lowest empty state are means over any states that are degenerate with them. Those within 0.3 eV can differ, since a flatter band nearby can outweigh that state.", "The rest of the states lies in shells that aren't named, such as most elements' outer s, or in no orbital, as between the atoms.", "These states are calculated without spin–orbit coupling, which would split Tl 6p.", "The remaining notes are on the crystal's structure and ground state.", "Without spin–orbit coupling, the gap in r²SCAN of a halide of Tl or Pb is typically about 10% too narrow.", "With spin–orbit coupling a gap in r²SCAN is usually too narrow, so it needn't be nearer the real one than the gap without."], "structure": {"cell": {"a": 9.486, "c": 6.458}, "sites": [["Tl", "2a", 0, 0, 0], ["As", "8g", 0.0103, 0.3028, 0.4885], ["F", "2c", 0, 0.5, 0.25], ["F", "8g", 0.074, 0.1619, 0.6476], ["F", "8g", 0.0879, 0.6455, 0.9179], ["F", "8g", 0.1088, 0.237, 0.2816]], "relaxed_in": "r²SCAN", "starting_structure": "a guess, made by putting other elements into another crystal's structure, and relaxing or resizing it with learned potentials"}, "values": {"filled_shells": {"Tl 6s": {"electrons_per_atom": 2.0, "centre_eV": -1.23, "lower_mark_eV": -4.1, "upper_mark_eV": -0.4}, "Tl 6p": {"electrons_per_atom": 0.3, "centre_eV": -3.43, "lower_mark_eV": -5.3, "upper_mark_eV": -1.2}, "As 4s": {"electrons_per_atom": 1.6, "centre_eV": -5.97, "lower_mark_eV": -9.3, "upper_mark_eV": -0.2}, "As 4p": {"electrons_per_atom": 1.3, "centre_eV": -3.71, "lower_mark_eV": -5.2, "upper_mark_eV": -0.3}, "F 2p": {"electrons_per_atom": 5.5, "centre_eV": -3.2, "lower_mark_eV": -5.8, "upper_mark_eV": -1.4}}, "shares_within_0.3_eV_of_the_valence_band_top_percent": {"F 2p": 57, "As 4s": 25, "As 4p": 15, "Tl 6s": 1, "the rest": 1}, "shares_within_0.3_eV_of_the_conduction_band_bottom_percent": {"As 4p": 63, "F 2p": 14, "Tl 6p": 13, "the rest": 10}, "shares_of_the_highest_filled_state_percent": {"F 2p": 55, "As 4s": 26, "As 4p": 14, "Tl 6s": 2, "the rest": 1}, "shares_of_the_lowest_empty_state_percent": {"As 4p": 67, "F 2p": 14, "Tl 6p": 8, "the rest": 11}}, "ground_state": {"method": "r²SCAN", "program": "our DFT code", "energy_above_hull_meV_per_atom": 0, "magnetic_order": "none"}, "run_times": {"this_property": ["Our DFT code, r²SCAN single point with density of states (18 atoms, 5×5×5 k-mesh, 11×11×11 k-mesh for the density of states): 1.9 min on 16 vCPUs (Intel Xeon)."]}}